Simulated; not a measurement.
{"series": "Adsorption of the compounds MF6 on Ru(0001), with a full layer of H in fcc hollows", "what_changes": "the central atom M", "about": "These values are gathered from the members' own records, and the series may have further members that aren't given here. A pair of members is compared in the methods that have both. The methods disagree on it if two put it in opposite orders, each by more than any stated margin, and it's otherwise too close to tell if one is within that margin. Signs are counted likewise. A percentage is null where the mean size is within the margin. Agreement between methods doesn't show that they're right.", "quantities": [{"quantity": "adsorption energy, in eV", "methods_and_checks": ["Plane-wave PAW DFT, with one adsorbate in a periodic slab's cell. A learned potential proposed the poses, r²SCAN+rVV10 relaxed the best, and the other functionals took its lowest structure, which they relaxed again on metals and left as it was elsewhere, so another form may be lower in them. Each value is for the lowest structure found in which the adsorbate stays whole, counted from the clean slab and the free adsorbate, and is negative for binding. A member that reacted in every start, or in effect in its lowest structure, is missing. Reactions weren't searched for and no barrier was calculated, so a member with no remark on a lower product may be only metastable too. Members can also differ in their cell, as each one's coverage shows, and unlike surfaces in their slab's thickness and in how fully they're ended."], "members": [{"member": "SF6", "note": "1.0 per nm²; no bond to the surface; its class is unchecked against measurements", "r²SCAN+rVV10": -0.27, "rev-vdW-DF2": -0.19, "vdW-DF2": -0.23}, {"member": "MoF6", "note": "1.0 per nm²; no bond to the surface; its class is unchecked against measurements", "r²SCAN+rVV10": -0.58, "rev-vdW-DF2": -0.47, "vdW-DF2": -0.62}, {"member": "WF6", "note": "1.0 per nm²; no bond to the surface; its class is unchecked against measurements", "r²SCAN+rVV10": -0.37, "rev-vdW-DF2": -0.27, "vdW-DF2": -0.35}], "agreement": {"margin": 0.05, "all methods": {"on_each_member's_sign": {"agree": 3, "disagree": 0}, "on_each_pair's_order": {"agree": 3, "disagree": 0}}, "rev-vdW-DF2 against r²SCAN+rVV10": {"on_each_member's_sign": {"agree": 3, "disagree": 0}, "on_each_pair's_order": {"agree": 3, "disagree": 0}, "mean_difference": 0.0967, "mean_absolute_difference_as_percent_of_the_mean_size": 23.8, "mean_absolute_difference_in_changes_between_members_as_percent_of_their_mean_size": 9.7}, "vdW-DF2 against r²SCAN+rVV10": {"on_each_member's_sign": {"agree": 3, "disagree": 0}, "on_each_pair's_order": {"agree": 3, "disagree": 0}, "mean_difference": 0.00667, "mean_absolute_difference_as_percent_of_the_mean_size": 8.2, "mean_absolute_difference_in_changes_between_members_as_percent_of_their_mean_size": 25.8}}}]}